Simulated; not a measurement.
{"series": "Adsorption of Hf(NMe2)4 on the H-ended close-packed faces of group IV", "what_changes": "the crystal", "about": "These values are gathered from the members' own records, and the series may have further members that aren't given here. A pair of members is compared in the methods that have both. The methods disagree on it if two put it in opposite orders, each by more than any stated margin, and it's otherwise too close to tell if one is within that margin. Signs are counted likewise. A percentage is null where the mean size is within the margin. Agreement between methods doesn't show that they're right.", "quantities": [{"quantity": "adsorption energy, in eV", "methods_and_checks": ["Plane-wave PAW DFT, with one adsorbate in a periodic slab's cell. A learned potential proposed the poses, r²SCAN+rVV10 relaxed the best, and the other functionals took its lowest structure, which they relaxed again on metals and left as it was elsewhere, so another form may be lower in them. Each value is for the lowest structure found in which the adsorbate stays whole, counted from the clean slab and the free adsorbate, and is negative for binding. A member that reacted in every start, or in effect in its lowest structure, is missing. Reactions weren't searched for and no barrier was calculated, so a member with no remark on a lower product may be only metastable too. Members can also differ in their cell, as each one's coverage shows, and unlike surfaces in their slab's thickness and in how fully they're ended."], "members": [{"member": "diamond(111), with one H on each top C atom", "note": "1.1 per nm²; no bond to the surface; without the slab its periodic images attract it by 0.09 eV in r²SCAN+rVV10; its class is unchecked against measurements", "r²SCAN+rVV10": -0.74, "rev-vdW-DF2": -0.65, "RPBE-D3": -0.71, "HSE06-D3": -0.8, "ωB97M-V": -0.9}, {"member": "4H-SiC(000-1), with one H on each top C atom", "note": "1.0 per nm²; no bond to the surface; without the slab its periodic images attract it by 0.06 eV in r²SCAN+rVV10; its class is unchecked against measurements", "r²SCAN+rVV10": -0.72, "rev-vdW-DF2": -0.66, "RPBE-D3": -0.84, "HSE06-D3": -0.95, "ωB97M-V": -0.88}, {"member": "4H-SiC(0001), with one H on each top Si atom", "note": "1.0 per nm²; no bond to the surface; without the slab its periodic images attract it by 0.06 eV in r²SCAN+rVV10; its class is unchecked against measurements", "r²SCAN+rVV10": -0.59, "rev-vdW-DF2": -0.56, "RPBE-D3": -0.64, "HSE06-D3": -0.8, "ωB97M-V": -0.74}, {"member": "Ge(111), with one H on each top Ge atom", "note": "0.8 per nm²; no bond to the surface; its class is unchecked against measurements", "r²SCAN+rVV10": -0.6, "rev-vdW-DF2": -0.53, "RPBE-D3": -0.6, "HSE06-D3": -0.78, "ωB97M-V": -0.73}], "agreement": {"margin": 0.05, "all methods": {"on_each_member's_sign": {"agree": 4, "disagree": 0}, "on_each_pair's_order": {"agree": 2, "disagree": 0, "too_close_to_tell": 4}}, "rev-vdW-DF2 against r²SCAN+rVV10": {"on_each_member's_sign": {"agree": 4, "disagree": 0}, "on_each_pair's_order": {"agree": 4, "disagree": 0, "too_close_to_tell": 2}, "mean_difference": 0.0625, "mean_absolute_difference_as_percent_of_the_mean_size": 9.4, "mean_absolute_difference_in_changes_between_members_as_percent_of_their_mean_size": 33.3}, "RPBE-D3 against r²SCAN+rVV10": {"on_each_member's_sign": {"agree": 4, "disagree": 0}, "on_each_pair's_order": {"agree": 4, "disagree": 0, "too_close_to_tell": 2}, "mean_difference": -0.035, "mean_absolute_difference_as_percent_of_the_mean_size": 7.5, "mean_absolute_difference_in_changes_between_members_as_percent_of_their_mean_size": 87.7}, "HSE06-D3 against r²SCAN+rVV10": {"on_each_member's_sign": {"agree": 4, "disagree": 0}, "on_each_pair's_order": {"agree": 2, "disagree": 0, "too_close_to_tell": 4}, "mean_difference": -0.17, "mean_absolute_difference_as_percent_of_the_mean_size": 25.7, "mean_absolute_difference_in_changes_between_members_as_percent_of_their_mean_size": 94.7}, "ωB97M-V against r²SCAN+rVV10": {"on_each_member's_sign": {"agree": 4, "disagree": 0}, "on_each_pair's_order": {"agree": 4, "disagree": 0, "too_close_to_tell": 2}, "mean_difference": -0.15, "mean_absolute_difference_as_percent_of_the_mean_size": 22.6, "mean_absolute_difference_in_changes_between_members_as_percent_of_their_mean_size": 17.5}}}]}